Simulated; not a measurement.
{"property": "cleavage", "host": "MgO", "host_structure": "rock-salt", "plane": "(3 1 1)", "series": ["The cleavage of rock-salt MgO", "The cleavage of rock-salt crystals on (3 1 1)"], "definition": "The work of separation is the energy to part the crystal at a cut, per unit area, and so is the sum of the two new faces' energies. The rigid one moves the two sides apart with no atom relaxed, and the traction is its slope with the opening. The cut is the one with the lowest relaxed work that was found in the plane's own cell, and the lowest work also counts any wider cell that was searched. Griffith's toughness is the stress intensity at which a sharp mode-I crack on this plane releases the lowest work, by anisotropic elasticity in plane strain. It is given as a range over the directions of the crack's front. It leaves out lattice trapping and plastic flow, so a ductile metal's real toughness is far higher. The z axis is the plane's normal, so a slab's upper face is (3 1 1).", "method": "r²SCAN in VASP 6.6.1 (a patched build), on 26 atoms that are 16.4 Å thick, in a cell of 2.97 × 5.14 Å at 73°, with about 12.5 Å of vacuum once they're apart. The learned potential PET-MAD ranked 3 cuts of the plane's own cell, and searched the lowest for other forms, in 118 relaxations from shakes and bursts of heat. It searched 2 doubled cells likewise, for reconstructions and stepped cuts, in 2052 more. r²SCAN then relaxed the starts that are listed, and every value and structure here is DFT's. No atom was added or removed, and a reconstruction of a longer period would be missed. Forms in which N or O pairs as in a molecule were left out, where there was any other. Proposed forms in which a layer peels off were left out, since in a metastable crystal they begin another phase. So were clean faces on which the search's heat or hard shakes had put an atom on another element's site, or sunk one metal below another, which takes diffusion. The slab's middle, with 6 of its atoms, was held as in the crystal. The rest was relaxed on 15 k-points, and the energy is on 32 k-points, with Gaussian smearing of 0.07 eV and, where its faces differ, a dipole correction. A relaxation had that only if the slab has a gap and its two vacuum levels differ by over 1 eV. The closed cell has the same points in the plane, and its cut was opened by lengthening its third vector. All values are from plane waves to 600 eV and the PAW datasets Mg and O_GW_new. Stresses were corrected for the basis's Pulay stress. Moments, parallel on each face, were tried on the atoms that lose bonds, in the rigid cut and in any low slab with a gap under 0.6 eV. A magnetic state is given if it's over 4 meV lower, so where moments are just setting in, a traction can be too high by a few per cent of the peak. PBEsol and r²SCAN+rVV10 repeated the key energies, and the traction at r²SCAN's peak, as single points on its structures, strained to their own lattices, but for r²SCAN+rVV10, which is on r²SCAN's. HSE06 repeated the relaxed work on the unstrained structures and 15 k-points, with r²SCAN's change to the finer mesh added. The other functionals had the starting moments of r²SCAN's magnetic states, and tried no others. Bader's charges are from critic2. Neighbours are listed out to 2.56 Å, or to 1.22 times the nearest one's distance if that is more, and gaps are those on the k-mesh. There is no spin–orbit coupling, zero-point motion or temperature.", "known_errors": "On the cases calculated so far, the main method missed its check against published measurements, most of them taken from abstracts or at second hand: Griffith's toughness was off by 31% (0.18 MPa√m) at the median of 37 measured planes of brittle crystals, and too low in 25, and the order was right in 92% of the pairs whose measurements differ by over 30%. The plane of lowest toughness was one that is seen to cleave most readily in 36 of 47 crystals. In a sample of planes, a finer k-mesh or a thicker slab moved the work by under 1%, but by 3% where a face reconstructs deeply. Single points in a second code, our DFT code, on the same structures gave most works within 2%, and all within about 4%. With dispersion a slab still attracts its images: twice the vacuum raised such functionals' works by up to 0.013 J/m², which is 3% of a layered crystal's. A harder search of the wider cells was then added wherever a wider form competes, except in metallic elements, but such a plane may have a still lower one. The traction is that of the cut of the lowest rigid work, and on the learned potential another cut's peak is over 10% lower in 4% of planes.", "doubts": ["Some of these results are doubtful; see the notes after them."], "rigid_work_of_separation_J_per_m2": {"r2SCAN": 8.1, "PBEsol": 7.53, "r2SCAN+rVV10": 8.33}, "relaxed_work_of_separation_J_per_m2": {"r2SCAN": 7.18, "PBEsol": 6.85, "r2SCAN+rVV10": 7.54, "HSE06": 7.02}, "relaxed_work_of_separation_in_a_wider_cell_J_per_m2": {"r2SCAN": 4.62, "PBEsol": 4.33, "r2SCAN+rVV10": 5.01, "HSE06": 4.45}, "agreement_on_the_lowest_work": "The methods span 0.68 J/m², or 15% of their mean size.", "peak_traction_GPa": {"r2SCAN": 42.3, "PBEsol": 39.1, "r2SCAN+rVV10": 43.2}, "agreement_on_the_traction": "The methods span 4.1 GPa, or 10% of their mean size.", "opening_at_the_peak_r2SCAN_ang": 0.8, "Griffith_toughness_r2SCAN_MPa_sqrt_m": [1.24, 1.26], "stiffness_along_the_normal_r2SCAN_GPa": 349, "cut": {"bonds_broken_in_the_cell": "5 Mg–O of 2.10 Å", "outermost_atoms": "1 O on the upper face and 1 Mg on the lower", "gap_between_its_atomic_planes_ang": 0.63, "bonds_broken_per_nm2": 34.3, "rigid_work_per_broken_bond_r2SCAN_eV": 1.47}, "perfect_crystal_r2SCAN": {"space_group": "Fm-3m (225)", "conventional_cell_to_which_the_indices_refer": {"a_ang": 4.195}, "gap_eV": 5.73, "atoms": [{"element": "Mg", "neighbours_ang": "6 O at 2.098", "bader_charge_e": 1.67}, {"element": "O", "neighbours_ang": "6 Mg at 2.098", "bader_charge_e": -1.67}]}, "rigid_opening_r2SCAN": {"columns": ["opening_ang", "energy_J_per_m2", "traction_GPa", "gap_eV", "largest_moment_muB"], "rows": ["0 | 0.0 | 0.02 | 5.73 | –", "0.15 | 0.17 | 20.7 | 5.48 | –", "0.3 | 0.576 | 32.2 | 5.08 | –", "0.45 | 1.111 | 38.5 | 4.57 | –", "0.6 | 1.713 | 41.4 | 3.97 | –", "0.8 | 2.554 | 42.3 | 3.11 | –", "1.05 | 3.596 | 40.7 | 2.05 | –", "1.4 | 4.939 | 35.6 | 0.76 | –", "1.9 | 6.432 | 22.5 | 0.0 | 0.2", "2.6 | 7.355 | 7.39 | 0.03 | 0.44", "3.6 | 7.797 | 2.38 | 0.0 | 0.56", "apart | 8.095 | – | 0.0 | 0.71"]}, "starts_on_the_coarser_mesh_r2SCAN": [{"start": "the rigid cut", "work_J_per_m2": 7.69}, {"start": "the rigid cut", "cut": {"bonds_broken_in_the_cell": "5 Mg–O of 2.10 Å", "outermost_atoms": "1 Mg on the upper face and 1 O on the lower", "gap_between_its_atomic_planes_ang": 0.63}, "work_J_per_m2": 7.69}, {"start": "a trial of moments", "work_J_per_m2": 7.18, "ended": "as the one given"}, {"start": "a trial of moments", "cut": {"bonds_broken_in_the_cell": "5 Mg–O of 2.10 Å", "outermost_atoms": "1 Mg on the upper face and 1 O on the lower", "gap_between_its_atomic_planes_ang": 0.63}, "work_J_per_m2": 7.18}, {"start": "a shake of the best", "work_J_per_m2": 7.18}, {"start": "the potential's lowest", "cells": 2, "cut": "another, which is stepped", "work_J_per_m2": 4.62, "ended": "as the one given"}, {"start": "the potential's lowest", "cells": 2, "cut": "another, which is stepped", "work_J_per_m2": 5.07}, {"start": "the potential's lowest", "cells": 2, "work_J_per_m2": 7.68}, {"start": "a trial of moments", "cells": 2, "work_J_per_m2": 7.19}, {"start": "the potential's lowest", "cells": 2, "cut": "another, which is stepped", "work_J_per_m2": 4.8}, {"start": "a shake of the best", "cells": 2, "cut": "another, which is stepped", "work_J_per_m2": 4.62}], "relaxed_slab_r2SCAN": {"slab_gap_eV": 0.0, "work_function_eV": {"upper_face": 5.62, "lower_face": 3.95}, "moment_muB_per_cell": 0.89, "outermost_atoms_of_the_upper_face": [{"element": "O", "depth_ang": 0.0, "moved_outwards_ang": -0.11, "moved_sideways_ang": 0.35, "neighbours_ang": "2 Mg at 1.943, 1 Mg at 2.048", "bader_charge_e": -1.04, "moment_muB": 0.63}, {"element": "Mg", "depth_ang": 0.52, "moved_outwards_ang": -0.01, "moved_sideways_ang": 0.15, "neighbours_ang": "2 O at 1.943, 2 O at 2.024, 1 O at 2.154", "bader_charge_e": 1.67, "moment_muB": 0.0}, {"element": "O", "depth_ang": 1.18, "moved_outwards_ang": -0.03, "moved_sideways_ang": 0.02, "neighbours_ang": "2 Mg at 2.024, 1 Mg at 2.055, 2 Mg at 2.074", "bader_charge_e": -1.58, "moment_muB": 0.1}, {"element": "Mg", "depth_ang": 1.66, "moved_outwards_ang": 0.12, "moved_sideways_ang": 0.05, "neighbours_ang": "1 O at 2.048, 2 O at 2.074, 2 O at 2.126, 1 O at 2.230", "bader_charge_e": 1.68, "moment_muB": 0.0}, {"element": "O", "depth_ang": 2.42, "moved_outwards_ang": 0.0, "moved_sideways_ang": 0.02, "neighbours_ang": "1 Mg at 2.058, 2 Mg at 2.090, 2 Mg at 2.126, 1 Mg at 2.154", "bader_charge_e": -1.64, "moment_muB": 0.04}], "outermost_atoms_of_the_lower_face": [{"element": "Mg", "depth_ang": 0.0, "moved_outwards_ang": 0.01, "moved_sideways_ang": 0.22, "neighbours_ang": "2 O at 1.995, 1 O at 2.115", "bader_charge_e": 1.14, "moment_muB": 0.0}, {"element": "O", "depth_ang": 0.66, "moved_outwards_ang": -0.01, "moved_sideways_ang": 0.04, "neighbours_ang": "2 Mg at 1.995, 2 Mg at 2.069, 1 Mg at 2.096", "bader_charge_e": -1.8, "moment_muB": 0.0}, {"element": "Mg", "depth_ang": 1.28, "moved_outwards_ang": -0.01, "moved_sideways_ang": 0.0, "neighbours_ang": "3 O at 2.066, 2 O at 2.081", "bader_charge_e": 1.65, "moment_muB": 0.0}, {"element": "O", "depth_ang": 1.81, "moved_outwards_ang": 0.1, "moved_sideways_ang": 0.02, "neighbours_ang": "2 Mg at 2.081, 1 Mg at 2.115, 2 Mg at 2.129, 1 Mg at 2.207", "bader_charge_e": -1.74, "moment_muB": 0.0}], "structure": {"cell_ang": [[2.966, 0.0, 0.0], [1.483, 4.919, 0.0], [0.0, 0.0, 28.3]], "atoms_ang": ["Mg 1.483 -2.015 6.237", "O -1.483 4.064 6.897", "Mg 2.966 -4.474 7.521", "O 0.000 1.807 8.044", "Mg 4.450 -6.693 8.781", "O 1.483 -0.434 9.386", "Mg 5.933 -8.947 10.053", "O 2.966 -2.681 10.628", "Mg 7.416 -11.179 11.330", "O 4.450 -4.918 11.899", "Mg 8.899 -13.416 12.575", "O 5.933 -7.155 13.207", "Mg 10.383 -15.652 13.839", "O 7.416 -9.391 14.472", "Mg 11.866 -17.888 15.104", "O 8.899 -11.627 15.737", "Mg 13.349 -20.134 16.414", "O 10.383 -13.870 16.981", "Mg 14.832 -22.370 17.681", "O 11.866 -16.115 18.257", "Mg 16.316 -24.622 18.917", "O 13.349 -18.361 19.527", "Mg 17.799 -26.880 20.286", "O 14.832 -20.594 20.769", "Mg 19.282 -29.220 21.424", "O 16.316 -23.160 21.946"]}}, "slab_in_the_wider_cell_r2SCAN": {"cell": "5.14 × 5.93 Å at 107°", "sort": "a stepped cut, which shares the atoms otherwise between the sides", "slab_gap_eV": 2.89, "ionisation_energy_of_the_highest_filled_level_which_may_be_a_surface_state_eV": 4.39, "outermost_atoms_of_either_face": [{"element": "Mg", "depth_ang": 0.0, "neighbours_ang": "2 O at 1.866, 1 O at 1.968", "bader_charge_e": 1.63}, {"element": "O", "depth_ang": 0.45, "neighbours_ang": "1 Mg at 1.868, 1 Mg at 1.987, 1 Mg at 2.028, 1 Mg at 2.139", "bader_charge_e": -1.64}, {"element": "O", "depth_ang": 0.46, "neighbours_ang": "1 Mg at 1.864, 1 Mg at 1.962, 1 Mg at 2.005, 1 Mg at 2.102", "bader_charge_e": -1.64}, {"element": "Mg", "depth_ang": 1.06, "neighbours_ang": "1 O at 1.962, 1 O at 1.987, 1 O at 2.079, 1 O at 2.128, 1 O at 2.171", "bader_charge_e": 1.67}, {"element": "Mg", "depth_ang": 1.19, "neighbours_ang": "2 O at 2.005, 1 O at 2.028, 1 O at 2.044, 1 O at 2.064", "bader_charge_e": 1.65}], "structure": {"cell_ang": [[1.483, 4.919, 0.0], [-5.933, 0.0, 0.0], [0.0, 0.0, 28.9]], "atoms_ang": ["Mg 1.497 -1.832 6.440", "Mg 5.891 -4.411 7.632", "O -1.547 4.232 6.889", "O 1.539 4.175 6.901", "Mg 2.997 -4.563 7.501", "Mg 7.468 -6.706 8.721", "O -0.017 1.757 8.209", "O 2.974 1.849 7.970", "Mg 4.389 -6.690 8.732", "Mg 8.888 -8.944 10.057", "O 1.496 -0.443 9.441", "O 4.432 -0.444 9.419", "Mg 5.939 -8.952 10.071", "Mg 10.383 -11.183 11.297", "O 2.953 -2.689 10.669", "O 5.943 -2.683 10.659", "Mg 7.413 -11.186 11.307", "Mg 11.866 -13.416 12.574", "O 4.446 -4.919 11.944", "O 7.418 -4.921 11.949", "Mg 8.900 -13.416 12.574", "Mg 13.349 -15.652 13.839", "O 5.933 -7.155 13.207", "O 8.900 -7.155 13.207", "Mg 10.383 -15.652 13.839", "Mg 14.832 -17.888 15.104", "O 7.416 -9.391 14.472", "O 10.383 -9.391 14.472", "Mg 11.866 -17.888 15.104", "Mg 16.316 -20.124 16.369", "O 8.900 -11.627 15.737", "O 11.866 -11.627 15.737", "Mg 13.349 -20.124 16.369", "Mg 17.802 -22.355 17.637", "O 10.381 -13.861 16.994", "O 13.353 -13.864 16.999", "Mg 14.833 -22.358 17.647", "Mg 19.277 -24.589 18.873", "O 11.856 -16.100 18.284", "O 14.846 -16.094 18.274", "Mg 16.327 -24.596 18.886", "Mg 20.826 -26.851 20.212", "O 13.367 -18.338 19.524", "O 16.303 -18.340 19.503", "Mg 17.747 -26.835 20.223", "Mg 22.218 -28.978 21.442", "O 14.825 -20.632 20.973", "O 17.816 -20.540 20.734", "Mg 19.324 -29.129 21.312", "Mg 23.718 -31.709 22.503", "O 16.260 -22.958 22.042", "O 19.346 -23.015 22.054"]}}, "notes_on_the_results": {"doubts": ["The narrow slab's relaxation reaches its held middle, whose bonds changed by up to 2.2% and whose forces reach 0.9 eV/Å. So a thicker slab may give a lower work.", "The narrow slab relaxed without the dipole correction, though its faces' levels differ by 1.7 eV. With it its ions would move a little, and those levels with them.", "The cut's two faces differ, and charge or a field can pass between them through so thin a slab. The work may then depend on its thickness. The rigid cut has no gap, as is usual for a polar cut, whose work may be much lower with a stepped cut in a larger cell than was searched.", "HSE06 ended with another total moment than r²SCAN's, so its value may be another state's."]}, "run_times": ["r²SCAN relaxation of the crystal, in VASP (2 atoms): 50 s on 16 vCPUs (AMD EPYC).", "a search of cuts and their faces on the learned potential PET-MAD (26 atoms): 237 s on 16 vCPUs (Intel Xeon).", "r²SCAN relaxation of a slab, in VASP, 4 runs (26 atoms): 977 to 2,289 s each on 16 vCPUs (AMD EPYC, Intel Xeon).", "r²SCAN relaxation of a slab, from a shake, in VASP (26 atoms): 1,638 s on 16 vCPUs (Intel Xeon).", "r²SCAN single point of a slab, in VASP, 5 runs (26 atoms): 320 to 938 s each on 16 vCPUs (AMD EPYC).", "r²SCAN single point of the closed cell, in VASP, 2 runs (26 atoms): 36 to 63 s each on 16 vCPUs (AMD EPYC).", "r²SCAN single point of a partly opened cut, in VASP, 10 runs (26 atoms): 71 to 452 s each on 16 vCPUs (AMD EPYC, Intel Xeon).", "PBEsol relaxation of the crystal, in VASP (2 atoms): 9 s on 16 vCPUs (AMD EPYC).", "PBEsol single point of the closed cell, in VASP (26 atoms): 45 s on 16 vCPUs (AMD EPYC).", "PBEsol single point of a slab, in VASP, 2 runs (26 atoms): 527 to 611 s each on 16 vCPUs (AMD EPYC, Intel Xeon).", "PBEsol single point of a partly opened cut, in VASP (26 atoms): 74 s on 16 vCPUs (AMD EPYC).", "r²SCAN+rVV10 single point of the closed cell, in VASP (26 atoms): 72 s on 16 vCPUs (AMD EPYC).", "r²SCAN+rVV10 single point of a slab, in VASP, 2 runs (26 atoms): 567 to 780 s each on 16 vCPUs (AMD EPYC).", "r²SCAN+rVV10 single point of a partly opened cut, in VASP (26 atoms): 129 s on 16 vCPUs (Intel Xeon).", "HSE06 single point of the closed cell, in VASP (26 atoms): 429 s on 32 vCPUs (AMD EPYC).", "HSE06 single point of a slab, in VASP, 3 runs (26 to 52 atoms): 2,880 to 14,214 s each on 32 vCPUs (AMD EPYC).", "a search of faces in a wider cell on the learned potential PET-MAD, 4 runs (52 atoms): 904 to 3,317 s each on 16 vCPUs (AMD EPYC, Intel Xeon).", "r²SCAN relaxation of a slab, in VASP, 6 runs (52 atoms): 634 to 3,266 s each on 32 vCPUs (AMD EPYC, Intel Xeon).", "r²SCAN relaxation of a slab, from a shake, in VASP, 2 runs (52 atoms): 1,318 to 1,385 s each on 32 vCPUs (AMD EPYC).", "r²SCAN trial of moments, in VASP (52 atoms): 4,100 s on 32 vCPUs (AMD EPYC).", "r²SCAN single point of a slab, in VASP, 4 runs (52 atoms): 288 to 2,446 s each on 32 vCPUs (AMD EPYC).", "PBEsol single point of a slab, in VASP, 2 runs (52 atoms): 312 to 1,655 s each on 32 vCPUs (AMD EPYC).", "r²SCAN+rVV10 single point of a slab, in VASP, 2 runs (52 atoms): 788 to 6,302 s each on 32 vCPUs (AMD EPYC, Intel Xeon).", "r²SCAN phonons and stiffness of the unstrained crystal, in VASP (32 atoms): 373 s on 32 vCPUs (AMD EPYC)."]}